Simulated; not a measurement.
{"reaction": "NiCl2 + SiH2 → Ni(SiH2Cl)Cl", "what": "Insertion in the gas: SiH2 inserts into the Ni–Cl bond.", "about": "One reaction of two uncharged molecules in the gas. The first is a precursor for atomic layer or chemical vapour deposition, a fragment of one or the product of its earlier exchanges, and the other a co-reactant, etchant, by-product or radical that it may meet. Such reactions run where doses overlap, and are only analogues of those on a surface. The reaction was listed by rule, so the same pair may react faster in another way, and its molecules may never have been made. Each is taken as a monomer, though some, such as BH3 and many of Al's, dimerise. Formulas show which atoms are joined, and no multiple bonds.", "method": {"program": "PySCF 2.15.1, in Gaussian basis sets with density fitting. Elements beyond Kr have scalar-relativistic core potentials, and lighter ones no relativity.", "search": "The learned potential OrbMol-v2 searched each molecule's shapes, conformers and spins. It sought the path from random guesses with the bonds half made, and by drawing the free molecules together, and followed each saddle down on both sides. Isomers of one complex are taken to interconvert freely.", "structures": "The lowest few forms of each molecule and the lowest path's saddles were relaxed in ωB97X-D3(BJ), in def2-TZVP with def2-SVP on C and H. So were that path's intermediates, and the reactants' complex and the deepest one where the potential binds them by over 34 kJ/mol, in one whole spin. That functional also gave the harmonic vibrations (by finite differences), the dipoles, the Mayer bond orders and the Hirshfeld charges, whose free atoms are spherical, spin-restricted Hartree–Fock ones.", "energies": "Single points on those structures in def2-TZVPD, with no counterpoise correction. ωB97M-V is the main method, and each molecule has the spin that is lowest in it. Open shells are unrestricted, and so is a singlet saddle, pair's complex or molecule with a partly filled d shell, where ωB97X-D3(BJ) finds that lower. Those states were tested for stability only in that functional, from which the others start. The d⁰ molecules of Cr, Ru and Os were tested too, unless a doubt says otherwise, but are taken as open shells only where all four functionals prefer that by 8 kJ/mol or more, since exact exchange favours it. Other singlet molecules are restricted and untested. r²SCAN has no exact exchange, and usually puts barriers too low. Spin–orbit coupling is left out, but for the levels of free O, OH and halogen atoms, which are from separate first-order PBE0 runs in our DFT code.", "CCSD(T)": "On restricted Hartree–Fock orbitals with a frozen core, in def2-TZVPP, plus MP2's change on going to def2-QZVPP. It isn't extrapolated to a complete basis. Transition metals' outer s and p shells, and the d shells of Ga to Br and In to I, are correlated in these valence bases with no counterpoise correction, which overbinds their saddles and complexes (by up to 26 kJ/mol, or 39%, in a few tests in MP2).", "thermal_terms": "Ideal gases at 1 bar, of rigid rotors with unscaled harmonic vibrations, each in one conformer. The entropy of modes under about 100 cm⁻¹ is damped by Grimme's formula. All the methods share these terms.", "rates": "Transition-state theory from the free reactants over each saddle, with Eckart's tunnelling. That is in series with their meeting, as hard spheres 5 Å across, and with the products' parting, by detailed balance with such a meeting (or for a single product, with its falling apart at kT/h). They're forward rates, in the limit of high pressure, with any complex in a steady state. An error of 10 kJ/mol changes one eightfold at 300 °C. The shared entropies' error can be tenfold too, and isn't in the spread."}, "known_errors": ["Against measurements on small molecules, ωB97M-V missed three of our five marks. Its reaction enthalpies are off by 7 kJ/mol on average (8%) in 27 cases with no transition metal, which passed, and by 20 (24%) in 14 with one, which missed. Its 16 rates of abstraction are off threefold on average, which passed. Its 12 other rates are off twentyfold, and their changes between like cases by 106%, which missed. The worst are its only two of transition metals: Ti(NMe2)4 with NH3 is ten million times too slow, for no known reason, and Fe(CO)4 with H2, which changes spin, 20,000 times too fast. Its 20 activation energies are off by 7 kJ/mol (42%), which missed. In that order CCSD(T), which lacks that Ti case, is off by 6%, 16%, elevenfold, eightfold and 21%. Four more cases have no calculated rate. Nearly all the rates are of silanes and germanes, and none is of Mo, W, Ru, Rh or Ir, nor of an exchange between centres, a silylation, an addition to an oxo or a transfer of O.", "In 47 random cases with a rate, most of them small, a separate search from other random starts gave one over ten times higher in 1 (2%), by 300,000 times, and over ten times lower in 2.", "DFT refines only the potential's lowest saddle for a stage, unless that fails. "], "molecules": {"NiCl2": {"spin": "triplet", "reacting_bonds": ["Ni–Cl 2.07 Å, order 1.15"], "charges_e": ["Ni +0.41"], "dipole_D": 0.01, "symmetry_number": 2}, "SiH2": {"spin": "singlet", "dipole_D": 0.27, "symmetry_number": 2}, "Ni(SiH2Cl)Cl": {"spin": "singlet", "other_spins_over_it_kJ_mol": {"triplet": {"ωB97M-V": 24.0, "PW6B95-D3(BJ)": 23.4, "PBE0-D3(BJ)": 15.5, "r²SCAN-D4": 43.0}}, "reacting_bonds": ["Ni–Si 2.08 Å, order 1.04", "Si–Cl 2.15 Å, order 0.86"], "charges_e": ["Ni +0.04", "Si +0.34"], "dipole_D": 3.52, "symmetry_number": 1}}, "the_parted_bond_in_the_product": "Ni–Cl 2.25 Å, order 0.46", "reaction_enthalpy_at_298_K_kJ_mol": {"ωB97M-V": -214.7, "PW6B95-D3(BJ)": -226.5, "PBE0-D3(BJ)": -226.6, "r²SCAN-D4": -256.3, "CCSD(T)": -250.7, "range": "41.6 kJ/mol, 18% of their mean size", "signs": "agree"}, "of_which_zero_point_kJ_mol": 16.8, "reaction_entropy_at_298_K_J_mol_K": -151.0, "ωB97M-V_reaction_free_energy_at_1_bar_kJ_mol": {"100 °C": -158.4, "200 °C": -143.4, "300 °C": -128.5, "400 °C": -113.7}, "paths": [{"whole_spin": "singlet", "tries": 240, "path": "The lowest found, which DFT didn't confirm whole, so it has no rate. A lower one may exist.", "stages": [{"no_saddle_in_DFT": "The potential has one between the reactants' complex and the product. DFT converged no saddle from it.", "electronic_energy_of_the_potentials_saddle_over_the_free_reactants_kJ_mol": {"ωB97M-V": 62.4, "PW6B95-D3(BJ)": 49.0, "PBE0-D3(BJ)": 51.7, "r²SCAN-D4": 51.9, "range": "13.4 kJ/mol, 25% of their mean size", "signs": "agree"}}]}, {"whole_spin": "triplet", "tries": 64, "path": "The lowest found. A lower one may exist.", "stages": [{"no_barrier": "On the potential the free reactants can fall together into the product with no barrier. ωB97X-D3(BJ) single points at 22 places on that approach, from -11 to -239 kJ/mol over those molecules in their lowest spins, show none over 4 kJ/mol, though one between two of them wouldn't show, and that functional and basis tend to bind more than ωB97M-V does."}]}], "rates": {"whole_spin": "triplet", "no_saddle": "The methods enter only by the reaction's free energy, so their agreement says nothing of the rate's error.", "°C": [100, 200, 300, 400], "log10_rate_constant_cm3_per_molecule_and_s": {"hard spheres": [-9.4, -9.3, -9.3, -9.2]}, "ωB97M-V_log10_chance_per_collision": [0.0, 0.0, 0.0, 0.0], "ωB97M-V_limited_at_300_°C_by": "the reactants' meeting, so this is only a ceiling, and the need to line up can make the real rate far lower"}, "doubts": ["A single product has to lose its energy in collisions, so at a reactor's low pressure the rate can be far lower, or the product may fall apart in another way.", "Some of these results are doubtful; see the notes after them."], "notes_on_the_results": {"doubts": ["CCSD(T) is unsure for Ni(SiH2Cl)Cl, whose T1 diagnostic is 0.055.", "In ωB97X-D3(BJ) Ni(SiH2Cl)Cl has a singlet form at least 10 kJ/mol lower, in which a new Cl–Si bond has formed, so it may not last.", "The rate is the triplet path's, which the products in their lowest spins can reach only by a change of spin. That crossing wasn't calculated, and can make it far slower, unless they can first form in that spin at little cost.", "In the product the parted bond is only 0.18 Å longer than it was, so some of it remains, as a bridge or as in a σ complex."]}, "run_times": ["search over shapes, conformers and spins, with the learned potential OrbMol-v2, 3 runs (3 to 6 atoms): 12 to 28 s each on 4 vCPUs (AMD EPYC, Intel Xeon).", "ωB97X-D3(BJ) relaxations and vibrations, and single points in four functionals, in PySCF, 2 runs (3 to 6 atoms): 596 to 1,684 s each on 16 vCPUs (AMD EPYC, Intel Xeon).", "ωB97X-D3(BJ) relaxations and vibrations, and single points in four functionals, in PySCF (3 atoms): 13 s on 4 vCPUs (AMD EPYC).", "search for a reaction's path, with the learned potential OrbMol-v2, 3 runs (6 atoms): 75 to 202 s each on 16 vCPUs (AMD EPYC, Intel Xeon).", "ωB97X-D3(BJ) saddle search and vibrations, and single points in four functionals, in PySCF (6 atoms): 5,441 s on 8 vCPUs (AMD EPYC).", "ωB97X-D3(BJ) single points along a path, in PySCF (6 atoms): 1,306 s on 8 vCPUs (Intel Xeon).", "ωB97X-D3(BJ) relaxation of a complex, its vibrations, and single points in four functionals, in PySCF (6 atoms): 587 s on 8 vCPUs (AMD EPYC).", "CCSD(T) in a triple-zeta basis, and MP2 in that and a quadruple-zeta one, in PySCF, 2 runs (3 to 6 atoms): 318 to 410 s each on 8 vCPUs (AMD EPYC).", "CCSD(T) in a triple-zeta basis, and MP2 in that and a quadruple-zeta one, in PySCF (3 atoms): 7 s on 4 vCPUs (AMD EPYC)."]}